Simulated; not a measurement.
{"material": "P3₁21 Se(10-10) on P3₁21 GaPO₄(0001)", "family": "junctions of semiconductors and insulators", "design": {"substrate": "GaPO4", "film": "Se", "fit": 1}, "method": "One abrupt interface between two stoichiometric slabs in vacuum, at 0 K, with the film strained to the substrate. Indices are on the axes of each space group's standard setting. Each crystal was relaxed beforehand in r²SCAN+rVV10 in VASP. The learned potential PET-MAD ranked its faces and endings, and with D3 chose the arrangement, and but for magnetic metals and some other magnets set the film's thinning and inner displacements and each slab's far face, which DFT holds as they are. r²SCAN+rVV10 in our DFT code (PAW, 480 eV, dipole correction) relaxed up to 6 Å on each side of the interface, and the same atoms of each slab alone, for up to three pairs of endings. The values are those of the pair with the highest work of separation less the cost of its two cuts, which is the potential's less what the bare slabs gain in DFT. Band edges are those of the unstrained bulk crystals in HSE06, plus any spin–orbit shift from r²SCAN in VASP, lined up by the atoms' potentials in each slab's middle, and followed to the interface along any field there.", "check_against_measurements": {"summary": "The valence offsets were compared with published measurements on 103 pairs, whatever face was measured, and the conduction offsets on 40, many of them derived from measured gaps. They were 0.91 and 0.93 eV off (root mean square). Half of the valence offsets were within 0.38 eV, but 19 missed by over 1 eV, and the worst by 3.9 eV. Sorted afterwards, those with a face that is said to be made neutral by a partly filled plane, or with a warning of a field, did no better than predicting no change, and those with a gap of over 6 eV were about 1.2 eV off. The work and the dipole are unchecked. About a fifth of the library was added after this comparison: most of its magnets, ordered alloys and semimetals, every crystal of over 24 atoms, and those with Pr, Nd or a noble gas.", "properties": {"valence offset": {"bar": "missed, with a mean error in a change of 0.92 eV, against a bar of 0.35 and 1.76 for predicting no change", "least_change_taken_as_resolved": "0.95 eV"}, "conduction offset": {"bar": "missed, with a mean error in a change of 0.70 eV, against a bar of 0.35 and 1.42 for predicting no change", "least_change_taken_as_resolved": "0.95 eV"}}}, "warnings": ["Nothing tests how far the two crystals would react in time, or whether this interface could be grown. Other faces, endings or oxygen contents can give very different values."], "caution": "Some of these results are doubtful; see the notes after them.", "substrate": {"formula": "GaPO4", "space_group": "P3_121", "lattice_lengths_A": [4.842, 4.842, 11.032], "face": "(0001)", "cells_in_the_ending": 2, "outer_planes_before_relaxing": "Ga, O₂ at 0.6 Å, O₂ at 1.4 Å, P₂ at 1.8 Å", "on_the_relaxed_bare_face": "each element's outermost atom lies at a depth of 0.0 Å for O, 1.3 Å for Ga and 1.3 Å for P", "hse06_gap_eV": 6.71, "r2scan_rvv10_gap_without_spin_orbit_coupling_eV": 5.38, "spin_orbit_coupling_included": true, "bare_ionisation_energy_eV": 10.74, "bare_electron_affinity_eV": 4.02}, "film": {"formula": "Se", "space_group": "P3_121", "lattice_lengths_A": [4.312, 4.312, 5.031], "face": "(10-10)", "cells_in_the_ending": 1, "outer_planes_before_relaxing": "Se, Se at 0.9 Å, Se at 1.7 Å", "note": "The lattice lengths are the unstrained crystal's, and the bare levels the strained film's.", "hse06_gap_eV": 1.57, "r2scan_rvv10_gap_without_spin_orbit_coupling_eV": 1.09, "spin_orbit_coupling_included": true, "bare_ionisation_energy_eV": 5.31, "bare_electron_affinity_eV": 3.74}, "fit": "2 cells of Se(10-10) on 2 of GaPO₄(0001), with [0001] along [1-210], in 40.6 Å² and 108 atoms; the film is strained by −2.8% and −3.8% in the plane and +5.1% along its normal", "values": {"valence_offset_eV": 2.06, "conduction_offset_eV": -3.08, "work_of_separation_J_per_m2": 0.66, "shortest_distance_across_A": 2.26, "interface_dipole_eV": -3.36, "alignment": "straddling (type I), with the lower conduction edge in Se and the higher valence edge in Se"}, "standard_errors": {}, "definitions": {"valence_offset_eV": "The film's valence edge less the substrate's.", "conduction_offset_eV": "The film's conduction edge less the substrate's.", "work_of_separation_J_per_m2": "The energy to part the interface into two relaxed slabs, with the film still strained.", "shortest_distance_across_A": "The shortest distance between an atom of the substrate and one of the film.", "interface_dipole_eV": "How far joining raises the film's levels against the substrate's, from where a common vacuum level puts them."}, "search": ["the learned potential PET-MAD, with D3's dispersion, relaxed 32 placings, and has a work of separation of 0.68 J/m² for this one", "GaPO₄(0001) is made neutral by a partly filled outer plane, and ends, before relaxing and in 2 cells of its face, in Ga, O₂ at 0.6 Å, O₂ at 1.4 Å, P₂ at 1.8 Å", "Se ends, before relaxing and in one cell of its face, in Se, Se at 0.9 Å, Se at 1.7 Å", "Se is chiral, and the search may have laid it in either hand"], "other_endings": [], "bonding": "shortest distance across 2.26 Å (Se–O, the film's atom first); contacts within 1.17 times their covalent radii and 0.7 Å of both atoms' shortest: Se–Ga 4.9 per nm² at 2.49–2.83 Å", "structure": {"cell_A": [[2.421, 4.194, 0.0], [-7.264, 4.194, 0.0], [0.0, 0.0, 57.6]], "symbols": "Ga O O O O P P O O O O Ga Ga O O O O P P O O O O Ga Ga O O O O P P O O O O Ga Ga O O O O P P O O O O Ga Ga O O O O P P O O O O Ga Ga O O O O P P O O O O Ga Se Se Se Se Se Se Se Se Se Se Se Se Se Se Se Se Se Se Se Se Se Se Se Se Se Se Se Se Se Se Se Se Se Se Se Se", "substrate_atoms": 72, "positions_from_the_learned_potential_A": [[-5.22, 7.28, 7.8], [-1.46, 2.1, 6.53], [-3.89, 6.53, 6.79], [0.73, 1.83, 7.82], [-1.66, 5.71, 7.9], [-0.84, 1.95, 7.83], [-3.11, 5.87, 7.99], [1.21, 4.62, 8.47], [-3.9, 4.63, 8.46], [-1.22, 2.87, 9.02], [-3.68, 7.02, 9.09], [-0.25, 4.25, 9.71], [-5.02, 4.18, 9.8], [-1.23, 5.54, 10.49], [-6.05, 5.52, 10.48], [0.74, 3.64, 11.19], [-4.1, 3.66, 11.28], [1.33, 2.3, 11.67], [-3.51, 2.3, 11.67], [-2.05, 2.5, 12.06], [-4.47, 6.69, 12.06], [0.6, 1.7, 12.88], [-1.82, 5.9, 12.88], [-1.1, 1.9, 13.51], [-3.52, 6.09, 13.51], [0.65, 4.53, 14.14], [-4.19, 4.53, 14.14], [-1.14, 3.02, 14.96], [-3.56, 7.21, 14.96], [-0.24, 4.19, 15.35], [-5.08, 4.19, 15.35], [-1.14, 5.37, 15.74], [-5.98, 5.37, 15.74], [0.65, 3.86, 16.56], [-4.19, 3.86, 16.56], [1.33, 2.3, 17.19], [-3.52, 2.3, 17.19], [-1.82, 2.49, 17.82], [-4.24, 6.69, 17.82], [0.37, 1.7, 18.63], [-2.05, 5.89, 18.63], [-1.09, 1.89, 19.03], [-3.51, 6.09, 19.03], [0.76, 4.72, 19.42], [-4.08, 4.72, 19.42], [-1.25, 2.82, 20.23], [-3.67, 7.02, 20.23], [-0.23, 4.19, 20.87], [-5.07, 4.19, 20.87], [-1.25, 5.56, 21.5], [-6.09, 5.56, 21.5], [0.76, 3.67, 22.31], [-4.08, 3.67, 22.31], [1.29, 2.28, 22.73], [-3.58, 2.28, 22.72], [-2.13, 2.48, 23.19], [-4.53, 6.64, 23.22], [0.5, 1.66, 23.9], [-1.98, 5.85, 23.83], [-1.16, 1.81, 24.58], [-3.57, 6.02, 24.7], [0.44, 4.47, 25.16], [-4.31, 4.47, 25.3], [-1.17, 2.85, 26.11], [-3.7, 7.19, 26.1], [-0.6, 4.27, 26.26], [-5.19, 4.14, 26.53], [-1.76, 5.31, 26.27], [-5.99, 5.29, 27.07], [-0.02, 4.59, 27.67], [-4.21, 3.6, 27.67], [-1.3, 6.04, 27.96], [-0.26, 4.82, 51.07], [-0.6, 1.33, 50.24], [-1.05, 3.45, 49.3], [1.66, 3.95, 47.02], [-2.32, 2.55, 46.14], [0.87, 2.59, 45.25], [-0.15, 5.01, 43.11], [-0.5, 1.5, 42.21], [-0.94, 3.64, 41.33], [1.67, 3.97, 39.18], [-2.32, 2.55, 38.29], [0.87, 2.59, 37.4], [-0.15, 5.01, 35.26], [-0.47, 1.47, 34.37], [-0.91, 3.61, 33.52], [1.35, 4.21, 30.68], [-2.06, 2.58, 30.0], [1.18, 2.48, 28.92], [-3.89, 6.91, 51.07], [-4.24, 3.42, 50.24], [-4.68, 5.55, 49.3], [-1.97, 6.05, 47.02], [-5.95, 4.64, 46.14], [-2.76, 4.69, 45.25], [-3.78, 7.11, 43.11], [-4.13, 3.59, 42.21], [-4.57, 5.74, 41.33], [-1.96, 6.06, 39.18], [-5.95, 4.64, 38.29], [-2.76, 4.69, 37.4], [-3.78, 7.11, 35.26], [-4.1, 3.61, 34.4], [-4.53, 5.75, 33.48], [-1.58, 6.25, 31.29], [-6.09, 4.88, 30.4], [-2.85, 5.12, 29.65]], "relaxed_positions_A": [[-5.22, 7.28, 7.8], [-1.46, 2.1, 6.53], [-3.89, 6.53, 6.79], [0.73, 1.83, 7.82], [-1.66, 5.71, 7.9], [-0.84, 1.95, 7.83], [-3.11, 5.87, 7.99], [1.21, 4.62, 8.47], [-3.9, 4.63, 8.46], [-1.22, 2.87, 9.02], [-3.68, 7.02, 9.09], [-0.25, 4.25, 9.71], [-5.02, 4.18, 9.8], [-1.23, 5.54, 10.49], [-6.05, 5.52, 10.48], [0.74, 3.64, 11.19], [-4.1, 3.66, 11.28], [1.33, 2.3, 11.67], [-3.51, 2.3, 11.67], [-2.05, 2.5, 12.06], [-4.47, 6.69, 12.06], [0.6, 1.7, 12.88], [-1.82, 5.9, 12.88], [-1.1, 1.9, 13.51], [-3.52, 6.09, 13.51], [0.65, 4.53, 14.14], [-4.19, 4.53, 14.14], [-1.14, 3.02, 14.96], [-3.56, 7.21, 14.96], [-0.24, 4.19, 15.35], [-5.08, 4.19, 15.35], [-1.14, 5.37, 15.74], [-5.98, 5.37, 15.74], [0.65, 3.86, 16.56], [-4.19, 3.86, 16.56], [1.33, 2.3, 17.19], [-3.52, 2.3, 17.19], [-1.82, 2.49, 17.82], [-4.24, 6.69, 17.82], [0.37, 1.7, 18.63], [-2.05, 5.89, 18.63], [-1.09, 1.89, 19.03], [-3.51, 6.09, 19.03], [0.76, 4.72, 19.42], [-4.08, 4.72, 19.42], [-1.25, 2.82, 20.23], [-3.67, 7.02, 20.23], [-0.23, 4.19, 20.87], [-5.07, 4.19, 20.87], [-1.25, 5.56, 21.5], [-6.09, 5.56, 21.5], [0.76, 3.67, 22.31], [-4.08, 3.67, 22.31], [1.29, 2.28, 22.73], [-3.57, 2.29, 22.72], [-2.13, 2.49, 23.19], [-4.53, 6.65, 23.22], [0.5, 1.66, 23.9], [-1.97, 5.86, 23.84], [-1.16, 1.78, 24.56], [-3.57, 6.01, 24.68], [0.42, 4.45, 25.14], [-4.32, 4.46, 25.28], [-1.16, 2.82, 26.11], [-3.7, 7.17, 26.1], [-0.62, 4.24, 26.24], [-5.18, 4.12, 26.51], [-1.8, 5.25, 26.26], [-5.98, 5.27, 27.05], [-0.03, 4.59, 27.65], [-4.19, 3.59, 27.65], [-1.31, 6.03, 27.91], [-0.31, 4.88, 50.99], [-0.65, 1.38, 50.16], [-1.09, 3.51, 49.22], [1.62, 4.01, 46.94], [-2.36, 2.6, 46.06], [0.83, 2.65, 45.17], [-0.19, 5.07, 43.03], [-0.54, 1.56, 42.13], [-0.99, 3.7, 41.25], [1.62, 4.03, 39.1], [-2.36, 2.6, 38.21], [0.83, 2.65, 37.32], [-0.19, 5.07, 35.18], [-0.5, 1.52, 34.32], [-0.94, 3.67, 33.43], [1.38, 4.2, 30.65], [-1.98, 2.57, 30.01], [1.22, 2.43, 28.87], [-3.94, 6.97, 50.99], [-4.28, 3.48, 50.16], [-4.72, 5.61, 49.22], [-2.02, 6.11, 46.94], [-5.99, 4.7, 46.06], [-2.8, 4.75, 45.17], [-3.83, 7.17, 43.03], [-4.18, 3.65, 42.13], [-4.62, 5.8, 41.25], [-2.01, 6.12, 39.1], [-5.99, 4.7, 38.21], [-2.8, 4.75, 37.32], [-3.83, 7.17, 35.18], [-4.14, 3.68, 34.33], [-4.57, 5.82, 33.38], [-1.51, 6.27, 31.29], [-6.03, 4.83, 30.36], [-2.8, 5.11, 29.68]], "largest_force_eV_per_A": 0.052}, "notes_on_the_results": {"warnings": ["GaPO₄'s bare levels, and so the dipole, are those of its partly filled plane, and may be far from a real surface's. So may the line-up, where the crystals hardly bond.", "Alone, the slab of GaPO₄ has rearranged, moving an atom of Ga by 1.9 Å. Its bare levels are that slab's, and the work is measured against it."]}, "run_times": ["structure search with the learned potential PET-MAD and D3 (108 atoms): 351 s on 16 vCPUs (Intel Xeon).", "r²SCAN+rVV10 potentials and edges of a bulk crystal in our DFT code, 2 runs (3 to 18 atoms): 11 to 14 s each on 16 vCPUs (AMD EPYC, Intel Xeon).", "HSE06 band edges of a bulk crystal in our DFT code, 2 runs (3 to 18 atoms): 12 to 16 s each on 16 vCPUs (AMD EPYC).", "r²SCAN+rVV10 relaxation of a slab in our DFT code, 3 runs (36 to 108 atoms): 38 to 343 s each on 16 vCPUs (AMD EPYC).", "r²SCAN+rVV10 single point of a slab in our DFT code, 3 runs (36 to 108 atoms): 43 to 216 s each on 16 vCPUs (AMD EPYC, Intel Xeon)."]}